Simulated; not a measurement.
{"material": "P6₃/mmc Ti₂AlN(0001) on P-3m1 GeSb₄Te₇(0001)", "family": "metals on semiconductors and insulators", "design": {"substrate": "GeSb4Te7", "film": "Ti2AlN", "fit": 1}, "method": "Our DFT code. r²SCAN+rVV10 with PAW at 480 eV and a dipole correction, on two stoichiometric slabs that meet at one interface, in vacuum. A metal's slab is about 12 Å thick, and another's about 18 to 22 Å, or less in the densest crystals. The learned potential PET-MAD, with D3, thins the strained film, relaxes each slab's far face, and searches the placings of a few stored endings. It moves a magnetic metal, and some other magnets, only as a whole, and those thin as a usual metal does. For up to three pairs of endings, DFT then relaxes up to 6 Å on each side of the interface, with the rest of the film rigid, and the same atoms of each slab alone. The values are those of the pair with the highest work of separation less the cost of its two cuts, which is the potential's less what the bare slabs gain in DFT. Band edges are the unstrained bulk crystals' in HSE06, plus spin–orbit shifts from r²SCAN in VASP where an element is as heavy as Cu (in a magnet, only with Se, Br, Te or I). They are lined up by the atoms' potentials in each slab's middle, and followed to the interface along any field there. Where a metal's carriers enter r²SCAN's own bands, they are read just behind the relaxed atoms. The crystals were relaxed once beforehand in VASP's r²SCAN+rVV10, and PET-MAD ranked their faces.", "check_against_measurements": {"summary": "The barriers were compared with published measurements on 249 pairs, whatever face was measured and with a pair's two barriers related by its measured gap, and were 0.45 eV off for electrons and 0.53 for holes (root mean square), with the largest misses on wide gaps. Their differences between two substrates under one metal beat predicting none, though for electrons only narrowly without the gaps of over 5 eV, but those between two metals on one substrate didn't: they were 0.44 eV off against 0.38, though 70% of those measured at 0.2 eV or more had the right sign. The works were compared with those of 62 pairs, mostly from liquid drops on ceramics or glass and then raised by 28% (the median by which the solid metals' calculated surface energies exceed their liquids' measured surface tensions), and were 0.76 J/m² too high on average, most of all on nitrides, SiC and diamond, and their differences were worse than predicting none (1.04 against 0.54 J/m²). The dipole is unchecked. Where two metals' barriers were calculated to differ by 0.65 eV or more, the measured difference was typically a third of that, so a ranking of metals is the calculation's, and may not hold in real contacts. The 25 electron barriers that were calculated at 0.6 eV or less, with 1.5 eV or more for holes, were 0.5 eV too low on average. About a fifth of the library was added after this comparison: most of its magnets, ordered alloys and semimetals, every crystal of over 24 atoms, and those with Pr, Nd or a noble gas. Eleven electron barriers with those metals, seven of them Cr's, were then 0.77 eV off, or 0.43 without Cr on BN, which was 2.2 eV too low. Three more were stopped unfinished.", "properties": {"electron barrier": {"bar": "missed, with an error in a change of substrate of 0.63 eV, against a bar of 0.40 and 1.31 for predicting no change", "least_change_taken_as_resolved": "0.65 eV"}, "hole barrier": {"bar": "missed, with an error in a change of substrate of 0.80 eV, against a bar of 0.40 and 1.71 for predicting no change", "least_change_taken_as_resolved": "0.8 eV"}}, "failed": {"a barrier's change between two metals on one substrate": "an error of 0.44 eV, against a bar of 0.40 and 0.38 for predicting no change", "work of separation": "an error in a change of 1.04 J/m², against a bar of 0.45 and 0.54 for predicting no change"}}, "known_limit": "Against measurements of liquid metals on crystals with a gap, this method's works of separation did worse than predicting no change. They are those of ideal, clean faces, and can be many times the measured ones, above all on diamond, SiC and nitrides.", "no_result": "The band edges of bulk GeSb₄Te₇ couldn't be calculated, so no DFT was run on the interface. The electrons did not reach self-consistency.", "run_times": ["structure search with the learned potential PET-MAD and D3 (120 atoms): 147 s on 16 vCPUs (Intel Xeon).", "r²SCAN+rVV10 potentials and edges of a bulk crystal in our DFT code (12 atoms): 17 s on 16 vCPUs (AMD EPYC).", "HSE06 band edges of a bulk crystal in our DFT code (12 atoms): 36 s on 16 vCPUs (AMD EPYC).", "a step, with no result: 393 s on 16 vCPUs (AMD EPYC)."]}